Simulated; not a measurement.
{"formula": "Eu4P2I3", "space_group": "P-3m1", "property": "plasma frequency and Fermi velocity", "method": {"name": "r²SCAN+rVV10", "program": "The DFT code and BoltzTraP2 26.3.1", "known_error": "In our tests on 28 metals, its plasma frequencies missed the measured ones by 13% in the median and were mostly too high, most of all in the magnets Fe and FeSn, at 1.7 and 2.6 times the measured."}, "notes": ["BoltzTraP2 interpolated the bands from 680 irreducible k-points. The sums over the Fermi surface are at 300 K, without spin–orbit coupling. The plasma frequency is Drude's, unscreened. All electrons are taken to have one mean free path λ, which isn't calculated. Correlations that make electrons heavier are left out.", "These are the figures of the magnetic order that is given, and can change much with that order.", "The remaining notes are on the crystal's structure and ground state.", "r²SCAN can make the volume of a compound of divalent Eu 5% too small."], "caution": "Some of these results are doubtful; see the notes after them.", "structure": {"cell": {"a": 4.339, "c": 18.265}, "sites": [["Eu", "2c", 0, 0, 0.2981], ["Eu", "2d", "1/3", "2/3", 0.1266], ["P", "2d", "1/3", "2/3", 0.7943], ["I", "1a", 0, 0, 0], ["I", "2d", "1/3", "2/3", 0.4068]], "relaxed_in": "r²SCAN+rVV10", "starting_structure": "a guess, made by putting other elements into another crystal's structure, and relaxing or resizing it with learned potentials"}, "values": {"plasma_frequency_eV": 0.84, "rms_fermi_velocity_1e5_m_per_s": 0.85, "resistivity_times_mean_free_path_1e-16_ohm_m2": 65.7, "lowest_plasma_frequency_eV": 0.13, "highest_plasma_frequency_eV": 1.02, "resistivity_times_mean_free_path_along_best_axis_1e-16_ohm_m2": 44.5, "resistivity_times_mean_free_path_along_worst_axis_1e-16_ohm_m2": null, "spin_polarisation_of_current_percent": 100}, "ground_state": {"method": "r²SCAN+rVV10", "program": "dft", "energy_above_hull_meV_per_atom": 0, "magnetic_order": "ferromagnetic", "kind_of_order_is_decided_in_this_method": false}, "notes_on_the_results": {"notes": ["The plasma frequency is 1.02 eV in the ab plane and 0.13 along c, with a root mean square of 0.84.", "The resistivity times λ is 44.5 × 10⁻¹⁶ Ω m² in the ab plane and 1400 along c, with a harmonic mean of 65.7. A product of over 999 isn't given as a value, since it is only rough, and the k-mesh's noise can make it far too low.", "The mean plasma frequency is 0.84 eV for the majority spin and 0.00 eV for the minority spin, which add in squares. In these sums the two spins have 1.23 and 0.00 states per eV and atom. With one relaxation time, the current's spin polarisation is 100%, in favour of the majority spin.", "A plasma frequency under 0.2 eV may be mostly the k-mesh's noise.", "r²SCAN+rVV10 puts europium's filled 4f states too high, so the real crystal may be a semiconductor, with no Fermi surface.", "The remaining notes are on the crystal's structure and ground state.", "The magnetic order is undecided, since the lowest states are too close to rank with confidence.", "r²SCAN puts europium's filled 4f states too high, which often closes a gap, and then makes its magnetic order unreliable. In that functional the crystal's electrons nearly fill whole bands, so the real one may well be a semiconductor.", "Spin–orbit coupling takes the ground state's density of states at the Fermi level from 1.32 to 2.37 per eV per atom. So large a change may come from a sharp peak, and is then unreliable.", "r²SCAN+rVV10 can choose the wrong magnetic order in a metal."]}, "run_times": {"this_property": ["r²SCAN+rVV10 single point with band energies, 6 runs (9 atoms, 450 k-points, spin-polarised): from 21 s (bands at 38 k-points) to 82 s (bands at 320 k-points) on 16 vCPUs, summing to 5.4 min.", "BoltzTraP2, band interpolation and Boltzmann transport, 3 runs (9 atoms, 29 bands): from 7 s (100 irreducible k-points) to 9 s (680 irreducible k-points) on 4 vCPUs (Intel Xeon), summing to 24 s.", "Together these used 87 vCPU-minutes."]}}